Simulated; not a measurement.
{"formula": "Zr5Bi3S", "space_group": "P6_3/mcm", "property": "Bader charges", "method": {"name": "r²SCAN, with Bader's analysis of the density", "program": "our DFT code", "known_error": "In our tests on over 100 crystals, our DFT code's and VASP's mean charges of an element differed by 0.01 e in the median, and by about 0.3 e at most, in perchlorates, where our DFT code's match a calculation with all the electrons."}, "notes": ["Sites are numbered by element in the order of the structure's list, and are given only where an element's atoms differ by 0.05 e or more.", "A Bader charge is not an oxidation state: in a salt it's usually smaller, and in an alloy it also counts how the atoms share the space.", "Our own script averages the atoms' charges, and gives any maximum of the density on a bond between two like atoms of a non-metal or metalloid to those atoms.", "Electrons between the atoms, as in an electride, count as an atom's unless the density has a maximum there.", "The values leave out spin–orbit coupling."], "values": {"mean_charges_e": {"Zr": 1.18, "Bi": -1.45, "S": -1.55}, "charges_of_unlike_sites_e": {"Zr1": 0.98, "Zr2": 1.31}, "mean_basin_volumes_Å3": {"Zr": 17.1, "Bi": 31.3, "S": 20.0}}, "structure": {"cell": {"a": 8.611, "c": 6.202}, "sites": [["Zr", "4d", "1/3", "2/3", 0], ["Zr", "6g", 0.2446, 0, 0.25], ["Bi", "6g", 0.6011, 0, 0.25], ["S", "2b", 0, 0, 0]], "relaxed_in": "r²SCAN", "starting_structure": "a guess, made by putting other elements into another crystal's structure, and relaxing or resizing it with learned potentials"}, "ground_state": {"method": "r²SCAN", "program": "our DFT code", "energy_above_hull_meV_per_atom": 8, "magnetic_order": "none"}, "run_times": {"this_property": ["Our DFT code, r²SCAN single point with Bader charges (18 atoms, 288 k-points): 18 s on 16 vCPUs (Intel Xeon)."]}}